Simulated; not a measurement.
{"material": "I4/mmm VNi₃(101) on Fm-3m MgO(100)", "family": "metals on semiconductors and insulators", "design": {"substrate": "MgO", "film": "VNi3", "fit": 1}, "method": "One abrupt interface between two stoichiometric slabs in vacuum, at 0 K, with the film strained to the substrate. Indices are on the axes of each space group's standard setting. Each crystal was relaxed beforehand in r²SCAN+rVV10 in VASP. The learned potential PET-MAD ranked its faces and endings, and with D3 chose the arrangement, and but for magnetic metals and some other magnets set the film's thinning and inner displacements and each slab's far face, which DFT holds as they are. r²SCAN+rVV10 in our DFT code (PAW, 480 eV, dipole correction) relaxed up to 6 Å on each side of the interface, and the same atoms of each slab alone, for up to three pairs of endings. The values are those of the pair with the highest work of separation less the cost of its two cuts, which is the potential's less what the bare slabs gain in DFT. Band edges are those of the unstrained bulk crystals in HSE06, plus any spin–orbit shift from r²SCAN in VASP, lined up by the atoms' potentials in each slab's middle, and followed to the interface along any field there.", "check_against_measurements": {"summary": "The barriers were compared with published measurements on 249 pairs, whatever face was measured and with a pair's two barriers related by its measured gap, and were 0.45 eV off for electrons and 0.53 for holes (root mean square), with the largest misses on wide gaps. Their differences between two substrates under one metal beat predicting none, though for electrons only narrowly without the gaps of over 5 eV, but those between two metals on one substrate didn't: they were 0.44 eV off against 0.38, though 70% of those measured at 0.2 eV or more had the right sign. The works were compared with those of 62 pairs, mostly from liquid drops on ceramics or glass and then raised by 28% (the median by which the solid metals' calculated surface energies exceed their liquids' measured surface tensions), and were 0.76 J/m² too high on average, most of all on nitrides, SiC and diamond, and their differences were worse than predicting none (1.04 against 0.54 J/m²). The dipole is unchecked. Where two metals' barriers were calculated to differ by 0.65 eV or more, the measured difference was typically a third of that, so a ranking of metals is the calculation's, and may not hold in real contacts. The 25 electron barriers that were calculated at 0.6 eV or less, with 1.5 eV or more for holes, were 0.5 eV too low on average. About a fifth of the library was added after this comparison: most of its magnets, ordered alloys and semimetals, every crystal of over 24 atoms, and those with Pr, Nd or a noble gas. Eleven electron barriers with those metals, seven of them Cr's, were then 0.77 eV off, or 0.43 without Cr on BN, which was 2.2 eV too low. Three more were stopped unfinished.", "properties": {"electron barrier": {"bar": "missed, with an error in a change of substrate of 0.63 eV, against a bar of 0.40 and 1.31 for predicting no change", "least_change_taken_as_resolved": "0.65 eV"}, "hole barrier": {"bar": "missed, with an error in a change of substrate of 0.80 eV, against a bar of 0.40 and 1.71 for predicting no change", "least_change_taken_as_resolved": "0.8 eV"}}, "failed": {"a barrier's change between two metals on one substrate": "an error of 0.44 eV, against a bar of 0.40 and 0.38 for predicting no change", "work of separation": "an error in a change of 1.04 J/m², against a bar of 0.45 and 0.54 for predicting no change"}}, "known_limit": "Against measurements of liquid metals on crystals with a gap, this method's works of separation did worse than predicting no change. They are those of ideal, clean faces, and can be many times the measured ones, above all on diamond, SiC and nitrides. Our DFT code often warns that a k-mesh, which is shifted off Γ, lacks the crystal's symmetry. For 107 bulk crystals with that warning, the HSE06 gaps were within 0.1 eV of VASP's. Its effect on the slabs is untested.", "warnings": ["Nothing tests how far the two crystals would react in time, or whether this interface could be grown. Other faces, endings or oxygen contents can give very different values."], "caution": "Some of these results are doubtful; see the notes after them.", "substrate": {"formula": "MgO", "space_group": "Fm-3m", "lattice_lengths_A": [4.185, 4.185, 4.185], "face": "(100)", "cells_in_the_ending": 1, "outer_planes_before_relaxing": "MgO, MgO at 2.1 Å", "on_the_relaxed_bare_face": "each element's outermost atom lies at a depth of 0.0 Å for O and 0.0 Å for Mg", "hse06_gap_eV": 6.69, "r2scan_rvv10_gap_without_spin_orbit_coupling_eV": 5.78, "spin_orbit_coupling_included": false, "bare_ionisation_energy_eV": 6.3, "bare_electron_affinity_eV": -0.39}, "film": {"formula": "VNi3", "space_group": "I4/mmm", "lattice_lengths_A": [3.484, 3.484, 7.109], "face": "(101)", "cells_in_the_ending": 1, "outer_planes_before_relaxing": "V, Ni at 0.8 Å, Ni at 1.6 Å, Ni at 2.3 Å", "on_the_relaxed_bare_face": "each element's outermost atom lies at a depth of 0.0 Å for V and 0.6 Å for Ni", "note": "The lattice lengths are the unstrained crystal's, and the bare levels the strained film's.", "bare_work_function_eV": 3.63}, "fit": "5 cells of VNi₃(101) on 8 of MgO(100), with [1-3-1] along [01-3], in 70.0 Å² and 224 atoms; the film is strained by +3.4% and −1.8% in the plane and −1.0% along its normal", "values": {"electron_barrier_eV": 2.21, "hole_barrier_eV": 4.48, "work_of_separation_J_per_m2": 1.33, "shortest_distance_across_A": 1.99, "interface_dipole_eV": 1.81}, "standard_errors": {}, "definitions": {"electron_barrier_eV": "The substrate's conduction edge less the Fermi level.", "hole_barrier_eV": "The Fermi level less the substrate's valence edge.", "work_of_separation_J_per_m2": "The energy to part the interface into two relaxed slabs, with the film still strained.", "shortest_distance_across_A": "The shortest distance between an atom of the substrate and one of the film.", "interface_dipole_eV": "How far joining raises the film's levels against the substrate's, from where a common vacuum level puts them."}, "search": ["the learned potential PET-MAD, with D3's dispersion, relaxed 30 placings of 3 pairs of endings, and has a work of separation of 1.62 J/m² for this one", "MgO ends, before relaxing and in one cell of its face, in MgO, MgO at 2.1 Å", "VNi₃ ends, before relaxing and in one cell of its face, in V, Ni at 0.8 Å, Ni at 1.6 Å, Ni at 2.3 Å"], "other_endings": ["in the same DFT with VNi₃ ending in Ni, V at 0.8 Å, Ni at 1.6 Å, Ni at 2.3 Å, which ranks 0.06 J/m² behind: electron barrier 2.61 eV, hole barrier 4.08 eV, dipole +2.51 eV and work of separation 1.22 J/m², with a bare work function of 4.72 eV for VNi₃ and Ni–O nearest across (its joined cell's furthest atom, of Ni, moved 0.58 Å)", "in the same DFT with VNi₃ ending in Ni, Ni at 0.8 Å, V at 1.6 Å, Ni at 2.3 Å, which ranks 0.07 J/m² behind: electron barrier 3.22 eV, hole barrier 3.47 eV, dipole +1.88 eV and work of separation 1.20 J/m², with a bare work function of 4.70 eV for VNi₃ and Ni–O nearest across (its joined cell's furthest atom, of Ni, moved 0.46 Å)"], "bonding": "shortest distance across 1.99 Å (V–O, the film's atom first); contacts within 1.17 times their covalent radii and 0.7 Å of both atoms' shortest: V–O 5.7 per nm² at 1.99–2.08 Å, V–Mg 2.9 per nm² at 2.77–3.11 Å, Ni–Mg 7.1 per nm² at 2.79–2.93 Å", "structure": {"cell_A": [[2.959, 5.918, 0.0], [-8.877, 5.918, 0.0], [0.0, 0.0, 43.2]], "symbols": "Mg O Mg O Mg O Mg O Mg O Mg O Mg O Mg O Mg O Mg O Mg O Mg O Mg O Mg O Mg O Mg O Mg O Mg O Mg O Mg O Mg O Mg O Mg O Mg O Mg O Mg O Mg O Mg O Mg O Mg O Mg O Mg O Mg O Mg O Mg O Mg O Mg O Mg O Mg O Mg O Mg O Mg O Mg O Mg O Mg O Mg O Mg O Mg O Mg O Mg O Mg O Mg O Mg O Mg O Mg O Mg O Mg O Mg O Mg O Mg O Mg O Mg O Mg O Mg O Mg O Mg O Mg O Mg O Mg O Mg O Mg O Mg O Ni Ni Ni V Ni Ni Ni V Ni Ni Ni V Ni Ni Ni V Ni Ni Ni V Ni Ni Ni V Ni Ni Ni V Ni Ni Ni V Ni Ni Ni V Ni Ni Ni V Ni Ni Ni V Ni Ni Ni V Ni Ni Ni V Ni Ni Ni V Ni Ni Ni V Ni Ni Ni V Ni Ni Ni V Ni Ni Ni V Ni Ni Ni V Ni Ni Ni V", "substrate_atoms": 144, "positions_from_the_learned_potential_A": [[-5.92, 5.92, 6.52], [-4.44, 7.4, 6.51], [-4.44, 7.4, 8.61], [-5.92, 5.92, 8.63], [-2.96, 8.88, 10.71], [-4.44, 7.4, 10.72], [-4.44, 7.4, 12.81], [-5.92, 8.88, 12.81], [-5.92, 5.92, 14.9], [-4.44, 7.4, 14.9], [-4.44, 7.4, 16.99], [-2.96, 5.92, 16.99], [-5.91, 5.92, 19.1], [-4.43, 7.41, 19.1], [-4.44, 7.41, 21.23], [-5.88, 5.93, 21.2], [-6.05, 5.97, 23.55], [-4.45, 7.53, 23.48], [-5.92, 8.88, 6.52], [-4.44, 10.36, 6.51], [-4.44, 10.36, 8.61], [-5.92, 8.88, 8.63], [-5.92, 5.92, 10.71], [-4.44, 10.36, 10.72], [-4.44, 10.36, 12.81], [-5.92, 11.84, 12.81], [-5.92, 8.88, 14.9], [-4.44, 10.36, 14.9], [-4.44, 10.36, 16.99], [-2.96, 8.88, 16.99], [-5.91, 8.87, 19.09], [-4.42, 10.35, 19.09], [-4.43, 10.38, 21.19], [-5.92, 8.87, 21.19], [-5.98, 8.89, 23.3], [-4.5, 10.41, 23.19], [-2.96, 2.96, 6.52], [-1.48, 4.44, 6.51], [-1.48, 4.44, 8.61], [-2.96, 2.96, 8.63], [-0.0, 5.92, 10.71], [-1.48, 4.44, 10.72], [-1.48, 4.44, 12.81], [-2.96, 5.92, 12.81], [-2.96, 2.96, 14.9], [-1.48, 4.44, 14.9], [-1.48, 4.44, 16.99], [-0.0, 2.96, 16.99], [-2.97, 2.97, 19.09], [-1.49, 4.45, 19.07], [-1.47, 4.42, 21.17], [-2.99, 2.98, 21.18], [-2.79, 2.94, 23.32], [-1.43, 4.43, 23.15], [-2.96, 5.92, 6.52], [-1.48, 7.4, 6.51], [-1.48, 7.4, 8.61], [-2.96, 5.92, 8.63], [-2.96, 2.96, 10.71], [-1.48, 7.4, 10.72], [-1.48, 7.4, 12.81], [-2.96, 8.88, 12.81], [-2.96, 5.92, 14.9], [-1.48, 7.4, 14.9], [-1.48, 7.4, 16.99], [-0.0, 5.92, 16.99], [-2.96, 5.93, 19.1], [-1.49, 7.4, 19.09], [-1.46, 7.41, 21.2], [-2.97, 5.96, 21.26], [-2.85, 5.92, 23.41], [-1.38, 7.39, 23.4], [-2.96, 8.88, 6.52], [-4.44, 4.44, 6.51], [-4.44, 4.44, 8.61], [-2.96, 8.88, 8.63], [-2.96, 5.92, 10.71], [-4.44, 4.44, 10.72], [-4.44, 4.44, 12.81], [-5.92, 5.92, 12.81], [-2.96, 8.88, 14.9], [-4.44, 4.44, 14.9], [-4.44, 4.44, 16.99], [-2.96, 2.96, 16.99], [-2.95, 8.88, 19.11], [-4.44, 4.45, 19.1], [-4.43, 4.48, 21.22], [-2.93, 8.88, 21.27], [-2.97, 9.02, 23.39], [-4.39, 4.51, 23.45], [2.96, 5.92, 6.52], [-7.4, 7.4, 6.51], [-7.4, 7.4, 8.61], [2.96, 5.92, 8.63], [-5.92, 8.88, 10.71], [-7.4, 7.4, 10.72], [-7.4, 7.4, 12.81], [0.0, 2.96, 12.81], [0.0, 0.0, 14.9], [-7.4, 7.4, 14.9], [-7.4, 7.4, 16.99], [-5.92, 5.92, 16.99], [-5.91, 11.82, 19.07], [-7.39, 7.38, 19.07], [-7.41, 7.38, 21.17], [2.93, 5.87, 21.11], [2.9, 5.93, 23.19], [-7.45, 7.36, 23.17], [-0.0, 2.96, 6.52], [1.48, 4.44, 6.51], [1.48, 4.44, 8.61], [-0.0, 2.96, 8.63], [2.96, 5.92, 10.71], [1.48, 4.44, 10.72], [1.48, 4.44, 12.81], [0.0, 5.92, 12.81], [0.0, 2.96, 14.9], [1.48, 4.44, 14.9], [1.48, 4.44, 16.99], [-5.92, 8.88, 16.99], [0.0, 2.95, 19.07], [1.48, 4.43, 19.05], [1.46, 4.39, 21.12], [0.02, 2.95, 21.11], [-0.07, 2.83, 23.45], [1.43, 4.33, 23.42], [-0.0, 5.92, 6.52], [-1.48, 1.48, 6.51], [-1.48, 1.48, 8.61], [-0.0, 5.92, 8.63], [-0.0, 2.96, 10.71], [-1.48, 1.48, 10.72], [-1.48, 1.48, 12.81], [-2.96, 2.96, 12.81], [0.0, 5.92, 14.9], [-1.48, 1.48, 14.9], [-1.48, 1.48, 16.99], [2.96, 5.92, 16.99], [-0.01, 5.92, 19.08], [-1.49, 1.48, 19.06], [-1.47, 1.48, 21.11], [0.0, 5.9, 21.14], [0.06, 5.82, 23.24], [-1.48, 1.42, 23.06], [0.03, 5.2, 36.69], [2.36, 5.55, 36.08], [0.54, 7.09, 35.33], [-0.17, 1.52, 34.61], [1.53, 5.43, 33.77], [-0.31, 6.97, 33.03], [-0.98, 1.4, 32.26], [0.7, 5.3, 31.5], [-5.88, 11.57, 30.73], [-1.81, 1.28, 29.93], [-0.1, 5.19, 29.17], [2.07, 5.72, 28.13], [0.22, 7.17, 27.69], [-0.23, 2.36, 26.23], [1.21, 6.55, 25.69], [1.43, 4.32, 25.49], [-3.52, 2.83, 36.69], [-1.19, 3.18, 36.08], [-3.02, 4.73, 35.33], [-0.76, 5.07, 34.61], [-2.03, 3.06, 33.77], [-3.86, 4.6, 33.03], [-1.57, 4.95, 32.26], [-2.85, 2.93, 31.5], [-0.56, 3.28, 30.73], [-2.4, 4.8, 29.97], [-3.68, 2.81, 29.23], [-1.36, 3.2, 28.35], [-3.25, 4.64, 27.7], [-0.68, 5.02, 26.59], [-2.47, 3.04, 26.06], [-1.01, 7.23, 25.35], [-4.7, 9.93, 36.69], [-5.33, 4.37, 36.08], [-7.16, 5.91, 35.33], [-4.9, 6.26, 34.61], [-6.17, 4.24, 33.77], [-8.0, 5.78, 33.03], [-5.71, 6.13, 32.26], [-4.03, 10.03, 31.5], [-4.7, 4.47, 30.73], [-6.54, 6.01, 30.02], [-4.88, 9.91, 29.23], [-5.57, 4.32, 28.48], [-7.34, 5.87, 27.84], [-5.21, 6.16, 26.78], [-3.43, 10.05, 26.07], [-4.46, 7.9, 25.47], [-4.11, 6.38, 36.69], [-1.78, 6.74, 36.08], [-3.61, 8.28, 35.33], [-1.35, 8.62, 34.61], [-2.62, 6.61, 33.77], [-4.45, 8.15, 33.03], [-2.16, 8.5, 32.26], [-3.44, 6.48, 31.5], [-1.15, 6.84, 30.73], [-3.0, 8.35, 29.97], [-4.27, 6.32, 29.19], [-1.97, 6.61, 28.45], [-3.89, 8.18, 27.73], [-1.7, 8.58, 26.97], [-2.89, 6.35, 26.16], [-4.21, 4.45, 25.44], [0.62, 1.65, 36.69], [-5.93, 7.92, 36.08], [1.13, 3.54, 35.33], [-5.49, 9.81, 34.61], [-6.76, 7.79, 33.77], [0.28, 3.41, 33.03], [-6.31, 9.68, 32.26], [-7.58, 7.67, 31.5], [-5.29, 8.02, 30.73], [1.73, 3.66, 29.98], [0.46, 1.63, 29.18], [-6.13, 7.91, 28.47], [1.02, 3.56, 27.75], [-5.6, 9.79, 26.84], [-6.77, 7.9, 26.05], [-8.17, 6.04, 25.85]], "relaxed_positions_A": [[-5.92, 5.92, 6.52], [-4.44, 7.4, 6.51], [-4.44, 7.4, 8.61], [-5.92, 5.92, 8.63], [-2.96, 8.88, 10.71], [-4.44, 7.4, 10.72], [-4.44, 7.4, 12.81], [-5.92, 8.88, 12.81], [-5.92, 5.92, 14.9], [-4.44, 7.4, 14.9], [-4.44, 7.4, 16.99], [-2.96, 5.92, 16.99], [-5.91, 5.92, 19.11], [-4.43, 7.4, 19.11], [-4.44, 7.41, 21.23], [-5.88, 5.92, 21.24], [-6.02, 5.96, 23.44], [-4.46, 7.52, 23.52], [-5.92, 8.88, 6.52], [-4.44, 10.36, 6.51], [-4.44, 10.36, 8.61], [-5.92, 8.88, 8.63], [-5.92, 5.92, 10.71], [-4.44, 10.36, 10.72], [-4.44, 10.36, 12.81], [-5.92, 11.84, 12.81], [-5.92, 8.88, 14.9], [-4.44, 10.36, 14.9], [-4.44, 10.36, 16.99], [-2.96, 8.88, 16.99], [-5.91, 8.87, 19.09], [-4.42, 10.35, 19.1], [-4.44, 10.37, 21.2], [-5.92, 8.86, 21.21], [-6.0, 8.88, 23.31], [-4.51, 10.41, 23.22], [-2.96, 2.96, 6.52], [-1.48, 4.44, 6.51], [-1.48, 4.44, 8.61], [-2.96, 2.96, 8.63], [-0.0, 5.92, 10.71], [-1.48, 4.44, 10.72], [-1.48, 4.44, 12.81], [-2.96, 5.92, 12.81], [-2.96, 2.96, 14.9], [-1.48, 4.44, 14.9], [-1.48, 4.44, 16.99], [0.0, 2.96, 16.99], [-2.97, 2.97, 19.09], [-1.5, 4.45, 19.09], [-1.47, 4.42, 21.19], [-3.0, 2.97, 21.2], [-2.8, 2.94, 23.33], [-1.44, 4.43, 23.18], [-2.96, 5.92, 6.52], [-1.48, 7.4, 6.51], [-1.48, 7.4, 8.61], [-2.96, 5.92, 8.63], [-2.96, 2.96, 10.71], [-1.48, 7.4, 10.72], [-1.48, 7.4, 12.81], [-2.96, 8.88, 12.81], [-2.96, 5.92, 14.9], [-1.48, 7.4, 14.9], [-1.48, 7.4, 16.99], [0.0, 5.92, 16.99], [-2.96, 5.93, 19.1], [-1.49, 7.4, 19.11], [-1.46, 7.41, 21.21], [-2.96, 5.96, 21.28], [-2.84, 5.92, 23.42], [-1.39, 7.4, 23.47], [-2.96, 8.88, 6.52], [-4.44, 4.44, 6.51], [-4.44, 4.44, 8.61], [-2.96, 8.88, 8.63], [-2.96, 5.92, 10.71], [-4.44, 4.44, 10.72], [-4.44, 4.44, 12.81], [-5.92, 5.92, 12.81], [-2.96, 8.88, 14.9], [-4.44, 4.44, 14.9], [-4.44, 4.44, 16.99], [-2.96, 2.96, 16.99], [-2.95, 8.88, 19.1], [-4.44, 4.45, 19.11], [-4.42, 4.47, 21.23], [-2.94, 8.88, 21.29], [-2.98, 9.01, 23.4], [-4.39, 4.5, 23.49], [2.96, 5.92, 6.52], [-7.4, 7.4, 6.51], [-7.4, 7.4, 8.61], [2.96, 5.92, 8.63], [-5.92, 8.88, 10.71], [-7.4, 7.4, 10.72], [-7.4, 7.4, 12.81], [0.0, 2.96, 12.81], [0.0, 0.0, 14.9], [-7.4, 7.4, 14.9], [-7.4, 7.4, 16.99], [-5.92, 5.92, 16.99], [-5.92, 11.82, 19.08], [-7.39, 7.38, 19.09], [-7.41, 7.38, 21.18], [2.93, 5.87, 21.13], [2.9, 5.93, 23.19], [-7.45, 7.35, 23.21], [-0.0, 2.96, 6.52], [1.48, 4.44, 6.51], [1.48, 4.44, 8.61], [-0.0, 2.96, 8.63], [2.96, 5.92, 10.71], [1.48, 4.44, 10.72], [1.48, 4.44, 12.81], [0.0, 5.92, 12.81], [0.0, 2.96, 14.9], [1.48, 4.44, 14.9], [1.48, 4.44, 16.99], [-5.92, 8.88, 16.99], [-0.0, 2.95, 19.07], [1.48, 4.43, 19.06], [1.45, 4.39, 21.13], [0.01, 2.95, 21.13], [-0.08, 2.83, 23.46], [1.43, 4.33, 23.48], [-0.0, 5.92, 6.52], [-1.48, 1.48, 6.51], [-1.48, 1.48, 8.61], [-0.0, 5.92, 8.63], [-0.0, 2.96, 10.71], [-1.48, 1.48, 10.72], [-1.48, 1.48, 12.81], [-2.96, 2.96, 12.81], [0.0, 5.92, 14.9], [-1.48, 1.48, 14.9], [-1.48, 1.48, 16.99], [2.96, 5.92, 16.99], [-0.01, 5.91, 19.08], [-1.49, 1.48, 19.07], [-1.48, 1.48, 21.13], [-0.0, 5.9, 21.16], [0.06, 5.83, 23.26], [-1.49, 1.42, 23.09], [-0.0, 5.22, 36.76], [2.33, 5.58, 36.15], [0.5, 7.12, 35.4], [-0.2, 1.55, 34.68], [1.49, 5.46, 33.84], [-0.34, 6.99, 33.1], [-1.01, 1.43, 32.33], [0.67, 5.33, 31.58], [-5.92, 11.6, 30.8], [-1.84, 1.3, 30.01], [-0.12, 5.21, 29.24], [2.06, 5.71, 28.24], [0.23, 7.18, 27.74], [-0.22, 2.33, 26.34], [1.29, 6.53, 25.77], [1.39, 4.32, 25.55], [-3.55, 2.86, 36.76], [-1.22, 3.21, 36.15], [-3.05, 4.76, 35.4], [-0.79, 5.1, 34.68], [-2.06, 3.09, 33.84], [-3.89, 4.63, 33.1], [-1.6, 4.98, 32.33], [-2.88, 2.96, 31.58], [-0.59, 3.31, 30.8], [-2.42, 4.83, 30.03], [-3.7, 2.83, 29.29], [-1.37, 3.22, 28.42], [-3.26, 4.65, 27.74], [-0.68, 4.99, 26.64], [-2.46, 3.04, 26.1], [-1.0, 7.19, 25.42], [-4.74, 9.96, 36.76], [-5.37, 4.4, 36.15], [-7.19, 5.94, 35.4], [-4.93, 6.29, 34.68], [-6.2, 4.27, 33.84], [-8.04, 5.81, 33.1], [-5.75, 6.16, 32.33], [-4.06, 10.06, 31.58], [-4.73, 4.5, 30.8], [-6.56, 6.03, 30.08], [-4.89, 9.96, 29.28], [-5.59, 4.36, 28.52], [-7.39, 5.96, 27.86], [-5.24, 6.14, 26.83], [-3.42, 10.03, 26.11], [-4.48, 7.88, 25.5], [-4.14, 6.41, 36.76], [-1.81, 6.76, 36.15], [-3.64, 8.31, 35.4], [-1.38, 8.65, 34.68], [-2.65, 6.64, 33.84], [-4.49, 8.18, 33.1], [-2.2, 8.53, 32.33], [-3.47, 6.51, 31.58], [-1.18, 6.86, 30.8], [-3.03, 8.38, 30.02], [-4.28, 6.34, 29.25], [-1.96, 6.63, 28.5], [-3.9, 8.2, 27.76], [-1.71, 8.59, 26.99], [-2.91, 6.4, 26.22], [-4.17, 4.48, 25.47], [0.59, 1.67, 36.76], [-5.96, 7.95, 36.15], [1.1, 3.57, 35.4], [-5.53, 9.84, 34.68], [-6.79, 7.82, 33.84], [0.25, 3.44, 33.1], [-6.34, 9.71, 32.33], [-7.61, 7.7, 31.58], [-5.33, 8.05, 30.8], [1.71, 3.7, 30.06], [0.45, 1.68, 29.25], [-6.12, 7.93, 28.55], [1.04, 3.59, 27.82], [-5.61, 9.84, 26.87], [-6.78, 7.9, 26.19], [-8.04, 6.0, 25.81]], "largest_force_eV_per_A": 0.073}, "notes_on_the_results": {"warnings": ["The joined cell has rearranged, moving an atom of V in VNi₃ by 1.6 Å, and another search could end elsewhere."]}, "run_times": ["structure search with the learned potential PET-MAD and D3 (224 atoms): 422 s on 16 vCPUs (AMD EPYC).", "r²SCAN+rVV10 potentials and edges of a bulk crystal in our DFT code (2 atoms): 6 s on 16 vCPUs (Intel Xeon).", "HSE06 band edges of a bulk crystal in our DFT code (2 atoms): 4 s on 16 vCPUs (AMD EPYC).", "r²SCAN+rVV10 relaxation of a slab in our DFT code, 7 runs (80 to 224 atoms): 132 to 2,046 s each on 16 vCPUs (Intel Xeon).", "r²SCAN+rVV10 single point of a slab in our DFT code, 3 runs (224 atoms): 375 to 817 s each on 60 vCPUs (AMD EPYC, Intel Xeon).", "r²SCAN+rVV10 single point of a slab in our DFT code, 4 runs (80 to 144 atoms): 73 to 246 s each on 16 vCPUs (AMD EPYC, Intel Xeon)."]}